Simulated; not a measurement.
{"material": "Fm-3m YP(100) on P6₃/mmc BaAgP(10-10)", "family": "metals on semiconductors and insulators", "design": {"substrate": "BaAgP", "film": "YP", "fit": 1}, "method": "One abrupt interface between two stoichiometric slabs in vacuum, at 0 K, with the film strained to the substrate. Indices are on the axes of each space group's standard setting. Each crystal was relaxed beforehand in r²SCAN+rVV10 in VASP. The learned potential PET-MAD ranked its faces and endings, and with D3 chose the arrangement, and but for magnetic metals and some other magnets set the film's thinning and inner displacements and each slab's far face, which DFT holds as they are. r²SCAN+rVV10 in our DFT code (PAW, 480 eV, dipole correction) relaxed up to 6 Å on each side of the interface, and the same atoms of each slab alone, for up to three pairs of endings. The values are those of the pair with the highest work of separation less the cost of its two cuts, which is the potential's less what the bare slabs gain in DFT. Band edges are those of the unstrained bulk crystals in HSE06, plus any spin–orbit shift from r²SCAN in VASP, lined up by the atoms' potentials in each slab's middle, and followed to the interface along any field there.", "check_against_measurements": {"summary": "The barriers were compared with published measurements on 249 pairs, whatever face was measured and with a pair's two barriers related by its measured gap, and were 0.45 eV off for electrons and 0.53 for holes (root mean square), with the largest misses on wide gaps. Their differences between two substrates under one metal beat predicting none, though for electrons only narrowly without the gaps of over 5 eV, but those between two metals on one substrate didn't: they were 0.44 eV off against 0.38, though 70% of those measured at 0.2 eV or more had the right sign. The works were compared with those of 62 pairs, mostly from liquid drops on ceramics or glass and then raised by 28% (the median by which the solid metals' calculated surface energies exceed their liquids' measured surface tensions), and were 0.76 J/m² too high on average, most of all on nitrides, SiC and diamond, and their differences were worse than predicting none (1.04 against 0.54 J/m²). The dipole is unchecked. Where two metals' barriers were calculated to differ by 0.65 eV or more, the measured difference was typically a third of that, so a ranking of metals is the calculation's, and may not hold in real contacts. The 25 electron barriers that were calculated at 0.6 eV or less, with 1.5 eV or more for holes, were 0.5 eV too low on average. About a fifth of the library was added after this comparison: most of its magnets, ordered alloys and semimetals, every crystal of over 24 atoms, and those with Pr, Nd or a noble gas. Eleven electron barriers with those metals, seven of them Cr's, were then 0.77 eV off, or 0.43 without Cr on BN, which was 2.2 eV too low. Three more were stopped unfinished.", "properties": {"electron barrier": {"bar": "missed, with an error in a change of substrate of 0.63 eV, against a bar of 0.40 and 1.31 for predicting no change", "least_change_taken_as_resolved": "0.65 eV"}, "hole barrier": {"bar": "missed, with an error in a change of substrate of 0.80 eV, against a bar of 0.40 and 1.71 for predicting no change", "least_change_taken_as_resolved": "0.8 eV"}}, "failed": {"a barrier's change between two metals on one substrate": "an error of 0.44 eV, against a bar of 0.40 and 0.38 for predicting no change", "work of separation": "an error in a change of 1.04 J/m², against a bar of 0.45 and 0.54 for predicting no change"}}, "known_limit": "Against measurements of liquid metals on crystals with a gap, this method's works of separation did worse than predicting no change. They are those of ideal, clean faces, and can be many times the measured ones, above all on diamond, SiC and nitrides.", "warnings": ["Nothing tests how far the two crystals would react in time, or whether this interface could be grown. Other faces, endings or oxygen contents can give very different values."], "caution": "Some of these results are doubtful; see the notes after them.", "substrate": {"formula": "BaAgP", "space_group": "P6_3/mmc", "lattice_lengths_A": [4.484, 4.484, 8.865], "face": "(10-10)", "cells_in_the_ending": 1, "outer_planes_before_relaxing": "Ag, P at 1.3 Å, Ba₂ at 2.6 Å", "on_the_relaxed_bare_face": "each element's outermost atom lies at a depth of 0.0 Å for Ag, 0.9 Å for P and 2.2 Å for Ba", "hse06_gap_eV": 0.73, "r2scan_rvv10_gap_without_spin_orbit_coupling_eV": 0.39, "spin_orbit_coupling_included": true, "bare_ionisation_energy_eV": 3.65, "bare_electron_affinity_eV": 2.92}, "film": {"formula": "YP", "space_group": "Fm-3m", "lattice_lengths_A": [5.67, 5.67, 5.67], "face": "(100)", "cells_in_the_ending": 1, "outer_planes_before_relaxing": "YP, YP at 2.8 Å", "on_the_relaxed_bare_face": "each element's outermost atom lies at a depth of 0.0 Å for P and 0.1 Å for Y", "note": "The lattice lengths are the unstrained crystal's, and the bare levels the strained film's.", "bare_work_function_eV": 4.03}, "fit": "5 cells of YP(100) on 2 of BaAgP(10-10), with [031] along [0001], in 79.5 Å² and 122 atoms; the film is strained by +0.0% and −1.1% in the plane and +0.3% along its normal", "values": {"electron_barrier_eV": 0.78, "hole_barrier_eV": -0.04, "work_of_separation_J_per_m2": 0.78, "shortest_distance_across_A": 2.38, "interface_dipole_eV": 0.33}, "standard_errors": {"electron_barrier_eV": 0.2, "hole_barrier_eV": 0.2, "interface_dipole_eV": 0.2}, "definitions": {"electron_barrier_eV": "The substrate's conduction edge less the Fermi level.", "hole_barrier_eV": "The Fermi level less the substrate's valence edge.", "work_of_separation_J_per_m2": "The energy to part the interface into two relaxed slabs, with the film still strained.", "shortest_distance_across_A": "The shortest distance between an atom of the substrate and one of the film.", "interface_dipole_eV": "How far joining raises the film's levels against the substrate's, from where a common vacuum level puts them.", "standard_errors": "Rough allowances for tied endings, a field in a slab, charge in r²SCAN's bands or a semimetal's gap on the k-mesh. They aren't statistical, and leave out the method's own error."}, "search": ["the learned potential PET-MAD, with D3's dispersion, relaxed 32 placings, and has a work of separation of 0.79 J/m² for this one", "BaAgP ends, before relaxing and in one cell of its face, in Ag, P at 1.3 Å, Ba₂ at 2.6 Å", "YP ends, before relaxing and in one cell of its face, in YP, YP at 2.8 Å"], "other_endings": [], "bonding": "shortest distance across 2.38 Å (P–Ag, the film's atom first); contacts within 1.17 times their covalent radii and 0.7 Å of both atoms' shortest: P–Ag 3.8 per nm² at 2.38–2.83 Å, Y–Ag 2.5 per nm² at 2.93 Å, Y–P 2.5 per nm² at 3.25–3.27 Å", "structure": {"cell_A": [[0.0, 8.865, 0.0], [-8.967, 0.0, 0.0], [0.0, 0.0, 51.2]], "symbols": "Ag P Ba Ba Ag P Ag P Ba Ba Ag P Ag P Ba Ba Ag P Ag P Ba Ba Ag P Ag P Ba Ba Ag P Ag P Ba Ba P Ag Ag P Ba Ba Ag P Ag P Ba Ba Ag P Ag P Ba Ba Ag P Ag P Ba Ba Ag P Ag P Ba Ba Ag P Ag P Ba Ba P Ag Y P Y P Y P Y P Y P Y P Y P Y P Y P Y P Y P Y P Y P Y P Y P Y P Y P Y P Y P Y P Y P Y P Y P Y P Y P", "substrate_atoms": 72, "positions_from_the_learned_potential_A": [[-2.24, 6.65, 6.89], [-4.48, 6.65, 7.86], [-2.24, 0.03, 9.17], [-2.24, 4.4, 9.17], [-0.0, 6.65, 10.43], [-8.97, 2.22, 10.4], [-2.24, 2.22, 11.75], [-2.24, 6.65, 11.7], [-4.48, 0.0, 13.03], [-4.48, 4.43, 13.03], [-2.24, 6.65, 14.32], [-2.24, 2.22, 14.32], [-4.48, 2.22, 15.61], [-4.48, 6.65, 15.61], [-2.24, 0.0, 16.91], [-2.24, 4.43, 16.91], [-0.0, 6.65, 18.2], [-0.0, 2.22, 18.2], [-2.24, 2.22, 19.5], [-2.24, 6.65, 19.5], [-4.48, 0.0, 20.79], [-4.48, 4.43, 20.79], [-2.24, 6.65, 22.09], [-2.24, 2.22, 22.09], [-4.48, 2.22, 23.38], [-4.48, 6.65, 23.38], [-2.24, 0.0, 24.67], [-2.24, 4.43, 24.67], [-8.97, 6.65, 25.95], [-0.0, 2.22, 25.98], [-2.26, 2.23, 27.21], [-2.25, 6.67, 27.29], [-4.48, 8.8, 28.65], [-4.49, 4.5, 28.65], [-2.25, 2.36, 29.72], [-4.49, 2.22, 30.9], [-6.72, 6.65, 6.89], [-8.97, 6.65, 7.86], [-6.72, 0.03, 9.17], [-6.73, 4.4, 9.17], [-4.49, 6.65, 10.43], [-4.48, 2.22, 10.4], [-6.72, 2.22, 11.75], [-6.73, 6.65, 11.7], [-8.97, 0.0, 13.03], [-8.97, 4.43, 13.03], [-6.73, 6.65, 14.32], [-6.73, 2.22, 14.32], [-8.97, 2.22, 15.61], [-8.97, 6.65, 15.61], [-6.73, 0.0, 16.91], [-6.73, 4.43, 16.91], [-4.48, 6.65, 18.2], [-4.48, 2.22, 18.2], [-6.73, 2.22, 19.5], [-6.73, 6.65, 19.5], [-8.97, 0.0, 20.79], [-8.97, 4.43, 20.79], [-6.73, 6.65, 22.09], [-6.73, 2.22, 22.09], [-8.97, 2.22, 23.38], [-8.97, 6.65, 23.38], [-6.73, 0.0, 24.67], [-6.73, 4.43, 24.67], [-4.48, 6.65, 25.98], [-4.49, 2.22, 25.97], [-6.71, 2.18, 27.21], [-6.72, 6.65, 27.29], [-8.94, 8.78, 28.56], [-0.03, 4.5, 28.53], [-6.73, 2.09, 29.72], [-0.0, 2.23, 30.83], [-4.51, 6.67, 44.19], [-1.82, 5.78, 44.31], [-1.82, 5.78, 41.46], [-4.51, 6.67, 41.43], [-4.51, 6.67, 38.61], [-1.82, 5.78, 38.61], [-1.82, 5.77, 35.76], [-4.51, 6.67, 35.78], [-4.51, 6.67, 33.06], [-1.79, 5.79, 32.81], [-0.92, 8.44, 44.19], [-7.2, 7.55, 44.31], [-7.2, 7.55, 41.46], [-0.92, 8.44, 41.43], [-0.92, 8.44, 38.61], [-7.2, 7.55, 38.61], [-7.2, 7.57, 35.76], [-0.94, 8.43, 35.79], [-0.95, 8.42, 33.06], [-7.23, 7.55, 32.8], [-2.72, 3.12, 44.19], [-0.02, 2.24, 44.31], [-0.03, 2.23, 41.46], [-2.72, 3.12, 41.43], [-2.72, 3.12, 38.61], [-0.03, 2.24, 38.61], [-0.03, 2.23, 35.87], [-2.72, 3.12, 35.76], [-2.61, 3.15, 32.94], [-0.03, 2.24, 33.22], [-8.1, 4.89, 44.19], [-5.4, 4.01, 44.31], [-5.41, 4.01, 41.46], [-8.1, 4.9, 41.43], [-8.1, 4.9, 38.61], [-5.41, 4.01, 38.61], [-5.38, 3.99, 35.74], [-8.08, 4.91, 35.79], [-8.07, 4.92, 33.06], [-5.36, 4.02, 32.84], [-6.3, 1.35, 44.19], [-3.61, 0.46, 44.31], [-3.61, 0.46, 41.46], [-6.3, 1.35, 41.43], [-6.3, 1.35, 38.61], [-3.61, 0.46, 38.61], [-3.64, 0.48, 35.74], [-6.3, 1.35, 35.76], [-6.41, 1.33, 32.93], [-3.66, 0.45, 32.84]], "relaxed_positions_A": [[-2.24, 6.65, 6.89], [-4.48, 6.65, 7.86], [-2.24, 0.03, 9.17], [-2.24, 4.4, 9.17], [-0.0, 6.65, 10.43], [-8.97, 2.22, 10.4], [-2.24, 2.22, 11.75], [-2.24, 6.65, 11.7], [-4.48, 0.0, 13.03], [-4.48, 4.43, 13.03], [-2.24, 6.65, 14.32], [-2.24, 2.22, 14.32], [-4.48, 2.22, 15.61], [-4.48, 6.65, 15.61], [-2.24, 0.0, 16.91], [-2.24, 4.43, 16.91], [0.0, 6.65, 18.2], [0.0, 2.22, 18.2], [-2.24, 2.22, 19.5], [-2.24, 6.65, 19.5], [-4.48, 0.0, 20.79], [-4.48, 4.43, 20.79], [-2.24, 6.65, 22.09], [-2.24, 2.22, 22.09], [-4.48, 2.22, 23.38], [-4.48, 6.65, 23.38], [-2.24, 0.0, 24.67], [-2.24, 4.43, 24.67], [-8.97, 6.65, 25.94], [-0.0, 2.21, 26.0], [-2.26, 2.25, 27.23], [-2.25, 6.66, 27.28], [-4.45, 8.8, 28.61], [-4.52, 4.5, 28.62], [-2.23, 2.36, 29.75], [-4.49, 2.21, 30.86], [-6.72, 6.65, 6.89], [-8.97, 6.65, 7.86], [-6.72, 0.03, 9.17], [-6.73, 4.4, 9.17], [-4.49, 6.65, 10.43], [-4.48, 2.22, 10.4], [-6.72, 2.22, 11.75], [-6.73, 6.65, 11.7], [-8.97, 0.0, 13.03], [-8.97, 4.43, 13.03], [-6.73, 6.65, 14.32], [-6.73, 2.22, 14.32], [-8.97, 2.22, 15.61], [-8.97, 6.65, 15.61], [-6.73, 0.0, 16.91], [-6.73, 4.43, 16.91], [-4.48, 6.65, 18.2], [-4.48, 2.22, 18.2], [-6.73, 2.22, 19.5], [-6.73, 6.65, 19.5], [-8.97, 0.0, 20.79], [-8.97, 4.43, 20.79], [-6.73, 6.65, 22.09], [-6.73, 2.22, 22.09], [-8.97, 2.22, 23.38], [-8.97, 6.65, 23.38], [-6.73, 0.0, 24.67], [-6.73, 4.43, 24.67], [-4.48, 6.65, 25.97], [-4.49, 2.22, 25.99], [-6.71, 2.19, 27.23], [-6.72, 6.64, 27.28], [-8.95, 8.78, 28.53], [-0.02, 4.51, 28.51], [-6.75, 2.08, 29.75], [-0.01, 2.22, 30.83], [-4.51, 6.67, 44.2], [-1.82, 5.78, 44.32], [-1.82, 5.78, 41.47], [-4.51, 6.67, 41.45], [-4.51, 6.67, 38.63], [-1.82, 5.78, 38.63], [-1.82, 5.77, 35.78], [-4.51, 6.67, 35.78], [-4.51, 6.67, 33.05], [-1.79, 5.8, 32.84], [-0.92, 8.44, 44.2], [-7.2, 7.55, 44.32], [-7.2, 7.55, 41.47], [-0.92, 8.44, 41.45], [-0.92, 8.44, 38.63], [-7.2, 7.56, 38.63], [-7.2, 7.57, 35.78], [-0.94, 8.43, 35.8], [-0.96, 8.44, 33.06], [-7.24, 7.53, 32.84], [-2.72, 3.12, 44.2], [-0.02, 2.24, 44.32], [-0.03, 2.24, 41.47], [-2.72, 3.12, 41.45], [-2.72, 3.12, 38.63], [-0.03, 2.24, 38.63], [-0.03, 2.24, 35.87], [-2.72, 3.12, 35.78], [-2.6, 3.14, 32.9], [-0.02, 2.24, 33.21], [-8.1, 4.89, 44.2], [-5.4, 4.01, 44.32], [-5.41, 4.01, 41.47], [-8.1, 4.9, 41.45], [-8.1, 4.9, 38.63], [-5.41, 4.01, 38.63], [-5.38, 3.99, 35.75], [-8.08, 4.91, 35.8], [-8.06, 4.9, 33.06], [-5.36, 4.03, 32.84], [-6.3, 1.35, 44.2], [-3.61, 0.46, 44.32], [-3.61, 0.46, 41.47], [-6.3, 1.35, 41.45], [-6.3, 1.35, 38.63], [-3.61, 0.46, 38.63], [-3.64, 0.49, 35.75], [-6.3, 1.35, 35.78], [-6.41, 1.33, 32.89], [-3.65, 0.44, 32.85]], "largest_force_eV_per_A": 0.034}, "notes_on_the_results": {"warnings": ["The Fermi level has reached r²SCAN's own valence band, whose carriers hold it back, so the barriers are less sure. The edges are read just behind the relaxed atoms.", "A negative barrier's size isn't reliable, since the edges were corrected after the charge had settled, and the k-mesh misses the band's extremum. It means that there is little or no barrier, and that the other is about the gap.", "YP has few states at its Fermi level, which its faces, strain or doping can therefore move, and it's calculated without spin–orbit coupling."]}, "run_times": ["structure search with the learned potential PET-MAD and D3 (122 atoms): 102 s on 16 vCPUs (AMD EPYC).", "r²SCAN+rVV10 potentials and edges of a bulk crystal in our DFT code (6 atoms): 8 s on 16 vCPUs (AMD EPYC).", "HSE06 band edges of a bulk crystal in our DFT code (6 atoms): 8 s on 16 vCPUs (AMD EPYC).", "r²SCAN+rVV10 relaxation of a slab in our DFT code, 3 runs (50 to 122 atoms): 35 to 130 s each on 16 vCPUs (AMD EPYC, Intel Xeon).", "r²SCAN+rVV10 single point of a slab in our DFT code (122 atoms): 557 s on 60 vCPUs (Intel Xeon).", "r²SCAN+rVV10 single point of a slab in our DFT code, 2 runs (50 to 72 atoms): 115 to 160 s each on 16 vCPUs (AMD EPYC, Intel Xeon)."]}